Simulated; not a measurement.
{"property": "ideal tensile strength", "host": "Cu", "host_structure": "fcc", "load": "tension along [1 1 0]", "guest": "W on 1 of 16 Cu sites", "cell": "Cu15W", "series": ["The ideal strength of fcc Cu in tension along [1 1 0], with a guest on 1 of 16 Cu sites", "The ideal strength of fcc Cu in tension along [1 1 0], by its share of W on Cu sites"], "definition": "The crystal is stretched along [1 1 0], which is z, with its atoms and the other five stresses relaxed. The x axis is along [0 0 1]. The guests form an ordered, neutral superlattice, whether or not so much would dissolve. Its planes of guests can set the peak, so a random solution's strength may be quite different. The ideal strength is the first peak of the true stress against the engineering strain, along a path that keeps the cell's periodicity and the symmetry that the load leaves. It is an upper bound for a crystal with no defects, and real ones usually fail far below it.", "method": "r²SCAN, PBEsol and RPBE each relaxed the crystal and followed its own path, in VASP 6.6.1 (a patched build), in a cell of 16 atoms with 729 k-points and Methfessel–Paxton smearing of 0.5 eV. All values are from plane waves to 600 eV and the PAW datasets Cu_GW and W_sv_GW. Stresses were corrected for the basis's Pulay stress. An optimiser of ours relaxed whatever the load's symmetry leaves free, until what was left should change the stress by about 1% or 0.02 GPa, though a point, even the peak, can be some 6% high where the crystal is about to give way. The highest point was then nudged, within that symmetry, and relaxed again more tightly. A fall of under 2% or 0.12 GPa isn't counted as a peak. The peak is the highest calculated point, so its strain can be off by half a step, and its stress can be about 2% low. The runs had no spin, and at the highest stress a start from parallel moments found no lower state. With no load, the cell was also relaxed from a shake, which found nothing over 0.015 eV lower. The pure host's path, on its own usual k-mesh, was tested near its highest stress, and further back if it was unstable there. The test took the phonons by finite displacements (Phonopy), at the 32 wavevectors of a supercell of 32 atoms with 288 k-points, and long waves in every direction from the elastic constants under that stress. It misses instabilities at other wavevectors, and any that has healed by that strain. Wavevectors are in the conventional cell's reciprocal vectors. There is no spin–orbit coupling, zero-point motion or temperature.", "known_errors": "Values of this sort haven't been checked against measurements. In a sample of cases, a finer k-mesh with less smearing moved most peaks by under 1%, but several metals' by up to 7%. Where a curve pauses, the mesh can also decide whether that pause counts as the first peak, and so change the value severalfold. Single points in a second code, our DFT code, on the same structures gave most peak stresses within 2%, and all over 1 GPa within 6%. A metal's first slope is less certain than its peak. In tests of a metal with a guest, the finer mesh moved changes from the pure host of under 20% by up to 2 percentage points, so a smaller change means little.", "peak_stress_GPa": {"r2SCAN": 4.7, "PBEsol": 4.98, "RPBE": 4.04}, "strain_at_the_peak_percent": {"r2SCAN": 6.9, "PBEsol": 7.0, "RPBE": 7.5}, "how_the_path_ends": {"r2SCAN, PBEsol and RPBE": "The stress passes through a smooth peak."}, "earlier_instability": "Whether a distortion that the path forbids sets in earlier wasn't tested. In r²SCAN, in the pure host, no tested phonon or long wave is clearly unstable at a strain of 6.2%, where the stress is 98% of its highest.", "pure_host_peak_stress_on_the_same_k_points_GPa": {"r2SCAN": 5.43, "PBEsol": 5.67, "RPBE": 4.43}, "change_from_the_pure_host_percent": {"r2SCAN": -13.5, "PBEsol": -12.1}, "agreement_on_the_change": "The methods agree on the sign. They span 4.6 percentage points, or 40% of their mean size.", "unstrained_crystal": {"space_group": "Im-3m (229)", "conventional_cell_to_which_the_indices_refer_as_a_mean_over_the_supercell": {"r2SCAN": {"a_ang": 3.61}, "PBEsol": {"a_ang": 3.6}, "RPBE": {"a_ang": 3.704}}, "volume_that_the_guest_adds_good_to_about_1_r2SCAN_ang3": 5.7, "structure_r2SCAN": {"cell_ang": [[3.61, 0.0, 5.106], [3.61, -5.106, 0.0], [3.61, 5.106, 0.0]], "atoms_ang": ["Cu 1.821 1.288 1.288", "Cu 3.610 2.553 2.553", "Cu 5.399 3.818 3.818", "Cu 1.821 -1.288 1.288", "Cu 3.610 0.000 2.530", "Cu 5.431 1.288 3.818", "Cu 3.610 2.530 0.000", "Cu 3.610 -2.553 2.553", "Cu 5.431 -1.288 3.818", "Cu 3.610 0.000 0.000", "Cu 5.399 1.288 1.288", "Cu 5.399 -3.818 3.818", "Cu 3.610 -2.530 0.000", "Cu 5.399 -1.288 1.288", "Cu 7.220 0.000 2.576", "W 0.000 0.000 0.000"]}}, "path_r2SCAN": {"columns": ["strain_percent", "stress_GPa", "energy_meV_per_atom", "volume_change_percent", "strain_along_x_percent", "strain_along_y_percent", "the_Cu–Cu_bond_that_stretches_most_ang"], "rows": ["0.0 | -0.06 | 0.0 | 0.0 | 0.0 | 0.0 | 2.53", "1.0 | 1.3 | 0.5 | 0.3 | -0.9 | 0.2 | 2.562", "2.5 | 2.9 | 2.8 | 0.7 | -2.3 | 0.5 | 2.61", "5.0 | 4.41 | 9.5 | 1.1 | -4.9 | 1.2 | 2.692", "6.2 | 4.65 | 13.5 | 1.2 | -6.4 | 1.7 | 2.733", "6.9 | 4.7 | 15.7 | 1.2 | -7.2 | 2.0 | 2.754", "7.5 | 4.67 | 17.6 | 1.3 | -7.9 | 2.3 | 2.773", "8.1 | 4.52 | 19.6 | 1.2 | -8.8 | 2.6 | 2.793", "8.8 | 4.2 | 21.4 | 1.2 | -9.8 | 3.1 | 2.813", "10.0 | 3.24 | 24.7 | 1.0 | -12.1 | 4.5 | 2.851"]}, "path_PBEsol_strain_percent_and_stress_GPa": "0.0 -0.02; 1.0 1.34; 2.5 3.0; 5.0 4.61; 6.2 4.88; 7.0 4.98; 7.5 4.91; 8.1 4.75; 8.8 4.44; 10.0 3.52", "path_RPBE_strain_percent_and_stress_GPa": "0.0 -0.03; 1.0 1.09; 2.5 2.36; 5.0 3.7; 6.2 3.99; 7.0 4.0; 7.5 4.04; 8.1 3.93; 8.8 3.76; 10.0 3.2", "at_the_highest_stress_r2SCAN": {"space_group": "Fmmm (69)", "stresses_xx_yy_zz_yz_xz_xy_GPa_tension_positive": [0.0, 0.0, 4.7, 0.0, 0.0, 0.0], "bonds_in_the_cell_with_their_lengths_unstrained_and_here_ang": ["2 Cu–Cu: 2.53 to 2.75", "4 Cu–Cu: 2.58 to 2.77", "4 Cu–Cu: 2.55 to 2.73", "4 Cu–Cu: 2.53 to 2.69", "2 Cu–W: 2.58 to 2.71", "2 Cu–Cu: 2.53 to 2.60", "4 Cu–Cu: 2.53 to 2.58", "6 more sets", "16 Cu–Cu: 2.55 to 2.52", "8 Cu–Cu: 2.53 to 2.49", "8 Cu–Cu: 2.58 to 2.52"], "structure": {"cell_ang": [[3.351, 0.0, 5.459], [3.351, -5.208, 0.0], [3.351, 5.208, 0.0]], "atoms_ang": ["Cu 1.702 1.317 1.386", "Cu 3.351 2.604 2.730", "Cu 5.000 3.891 4.073", "Cu 1.702 -1.317 1.386", "Cu 3.351 0.000 2.754", "Cu 5.053 1.317 4.073", "Cu 3.351 2.602 0.000", "Cu 3.351 -2.604 2.730", "Cu 5.053 -1.317 4.073", "Cu 3.351 0.000 0.000", "Cu 5.000 1.317 1.386", "Cu 5.000 -3.891 4.073", "Cu 3.351 -2.602 0.000", "Cu 5.000 -1.317 1.386", "Cu 6.702 0.000 2.705", "W 0.000 0.000 0.000"]}}, "run_times": ["r²SCAN relaxation of the crystal, in VASP, 2 runs (1 atoms): 19 to 227 s each on 16 vCPUs (AMD EPYC).", "r²SCAN relaxations of the crystal with its guest, in VASP (16 atoms): 2,050 s on 32 vCPUs (AMD EPYC).", "r²SCAN relaxations along the path, in VASP, 6 runs (16 atoms): 1,291 to 2,252 s each on 32 vCPUs (AMD EPYC, Intel Xeon).", "r²SCAN relaxations along the path, in VASP, 3 runs (1 atoms): 494 to 1,448 s each on 16 vCPUs (AMD EPYC).", "r²SCAN phonons and stiffness of the unstrained crystal, in VASP (32 atoms): 7,975 s on 32 vCPUs (AMD EPYC).", "r²SCAN phonons and stiffness of the strained crystal, in VASP (32 atoms): 3,327 s on 32 vCPUs (AMD EPYC).", "r²SCAN single point at the peak, and a trial of moments, in VASP (16 atoms): 1,296 s on 32 vCPUs (AMD EPYC).", "PBEsol relaxation of the crystal, in VASP (16 atoms): 349 s on 32 vCPUs (AMD EPYC).", "PBEsol relaxations along the path, in VASP, 3 runs (16 atoms): 1,061 to 1,728 s each on 32 vCPUs (AMD EPYC, Intel Xeon).", "PBEsol relaxation of the crystal, in VASP (1 atoms): 31 s on 16 vCPUs (AMD EPYC).", "PBEsol relaxations along the path, in VASP (1 atoms): 369 s on 16 vCPUs (AMD EPYC).", "RPBE relaxation of the crystal, in VASP (16 atoms): 483 s on 32 vCPUs (Intel Xeon).", "RPBE relaxations along the path, in VASP, 5 runs (16 atoms): 1,134 to 1,884 s each on 32 vCPUs (AMD EPYC, Intel Xeon).", "RPBE relaxation of the crystal, in VASP (1 atoms): 19 s on 16 vCPUs (AMD EPYC).", "RPBE relaxations along the path, in VASP (1 atoms): 271 s on 16 vCPUs (AMD EPYC)."]}